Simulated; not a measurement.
{"formula": "Ac2Ge2O7", "space_group": "P1", "property": "orbital make-up of the electronic states", "method": {"name": "r²SCAN, with Löwdin's projections of the states", "program": "our DFT code", "known_error": "In our tests on 61 crystals, our DFT code and VASP agreed within 0.05 eV on a centre and 1 point on a share nine times in ten, but another choice of orbitals often changes a share by 10 to 60% of itself, and typically moves a centre by 0.1 eV, or by 0.3 for an early metal's d and 0.7 for a metal's p."}, "notes": ["Our DFT code projects the states on free atoms' orbitals, made orthogonal by Löwdin's method, and our own script averages over energy, so counts and shares are approximate.", "A shell's centre is the mean energy of the middle 80% of its filled states, over all its element's atoms, and its marks are the means around their 10% and 90% points. Its count includes its share of the bonds, so a formally empty shell has one too.", "What a shell has below the lowest energy that is counted, as in the 2s bands of N, O and F, is left out, so its count can be short.", "Energies are from the valence-band top, and states are counted down to −12 eV, or −17 for Ge 4s. A shell may have gaps between its marks, so its centre is a mean and needn't be a level. Weight in a distant band can pull a mark far out, and the centre too.", "The shares of the highest filled and the lowest empty state are means over any states that are degenerate with them. Those within 0.3 eV can differ, since a flatter band nearby can outweigh that state.", "The d shell of Ac is wide enough to take in part of the neighbours' states, so its weight in the filled states can be too high.", "The f shell of Ac is empty in the free atom, so its count is mixed in from other states, and its weight in the filled states depends much on the projection.", "The values leave out spin–orbit coupling.", "The remaining notes are on the crystal's structure and ground state.", "The gap in r²SCAN is typically 20 to 30% too narrow, by our tests."], "caution": "Some of these results are doubtful; see the notes after them.", "structure": {"cell": {"a": 7.097, "b": 7.261, "c": 7.291, "alpha": 63.96, "beta": 88.05, "gamma": 89.13}, "sites": [["Ac", "1a", 0, 0, 0], ["Ac", "1a", 0.0678, 0.5202, 0.4804], ["Ac", "1a", 0.3112, -0.0023, 0.4899], ["Ac", "1a", 0.5774, 0.4375, 0.8499], ["Ge", "1a", 0.1129, 0.4807, 0.9666], ["Ge", "1a", 0.4635, 0.8713, 0.0458], ["Ge", "1a", 0.5804, 0.4351, 0.3521], ["Ge", "1a", 0.8111, 0.0112, 0.498], ["O", "1a", 0.0246, 0.6109, 0.102], ["O", "1a", 0.2479, 0.6184, 0.736], ["O", "1a", 0.2566, 0.2666, 0.0979], ["O", "1a", 0.3064, 0.9642, 0.8492], ["O", "1a", 0.3225, 0.8096, 0.2674], ["O", "1a", 0.3683, 0.3458, 0.4836], ["O", "1a", 0.5597, 0.6198, 0.0927], ["O", "1a", 0.6379, 0.8414, 0.6474], ["O", "1a", 0.6455, 0.0452, 0.9984], ["O", "1a", 0.6751, 0.2242, 0.3109], ["O", "1a", 0.7161, 0.5094, 0.4974], ["O", "1a", 0.931, 0.3878, 0.8661], ["O", "1a", 0.9656, 0.9044, 0.3775], ["O", "1a", 0.972, 0.117, 0.6058]], "relaxed_in": "r²SCAN", "starting_structure": "a guess, made by putting other elements into another crystal's structure, and relaxing or resizing it with learned potentials"}, "values": {"filled_shells": {"Ac 6d": {"electrons_per_atom": 1.0, "centre_eV": -2.29, "lower_mark_eV": -4.6, "upper_mark_eV": -0.8}, "Ac 5f": {"electrons_per_atom": 0.4, "centre_eV": -1.79, "lower_mark_eV": -5.0, "upper_mark_eV": -0.4}, "Ge 4s": {"electrons_per_atom": 0.6, "centre_eV": -6.45, "lower_mark_eV": -8.6, "upper_mark_eV": -5.1}, "Ge 4p": {"electrons_per_atom": 1.0, "centre_eV": -3.52, "lower_mark_eV": -5.0, "upper_mark_eV": -2.1}, "O 2p": {"electrons_per_atom": 4.9, "centre_eV": -1.84, "lower_mark_eV": -4.8, "upper_mark_eV": -0.4}}, "shares_within_0.3_eV_of_the_valence_band_top_percent": {"O 2p": 93, "Ac 5f": 2, "Ac 6d": 1, "the rest": 4}, "shares_within_0.3_eV_of_the_conduction_band_bottom_percent": {"Ge 4s": 18, "O 2p": 12, "Ac 6d": 3, "Ge 4p": 2, "Ac 5f": 1, "the rest": 64}, "shares_of_the_highest_filled_state_percent": {"O 2p": 92, "Ac 5f": 2, "Ac 6d": 1, "the rest": 5}, "shares_of_the_lowest_empty_state_percent": {"Ge 4s": 17, "O 2p": 9, "Ac 6d": 3, "Ge 4p": 2, "the rest": 68}}, "ground_state": {"method": "r²SCAN", "program": "our DFT code", "energy_above_hull_meV_per_atom": 0, "magnetic_order": "none"}, "notes_on_the_results": {"notes": ["The rest of the states lies in shells that aren't named, such as most elements' outer s, or in no orbital, as between the atoms. At the conduction-band bottom it is so large that the named shells are a poor description. Most metals' empty p shells aren't projected on, so their neighbours' counts and shares take in part of that weight."]}, "run_times": {"this_property": ["Our DFT code, r²SCAN single point with density of states (22 atoms, 4×4×4 k-mesh, 648-point k-mesh for the density of states): 7.9 min on 16 vCPUs (Intel Xeon)."]}}